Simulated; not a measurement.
{"formula": "La4FeOS6", "space_group": "Cm", "property": "altermagnetism and spin splitting", "method": {"name": "r²SCAN", "program": "dft", "known_error": "Its classing of a given order agreed with a second analysis for all 137 antiferromagnets in our tests, so it is as sure as the calculated order and structure."}, "notes": ["The remaining notes are on the crystal's structure and ground state.", "r²SCAN can choose the wrong magnetic order, or give one to a crystal that really has none."], "caution": "The crystal's structure or ground state is in some doubt; see the notes after the results.", "structure": {"cell": {"a": 16.492, "b": 9.458, "c": 7.016, "beta": 90.97}, "sites": [["La", "2a", 0, 0, 0], ["La", "2a", 0.1359, 0, 0.4695], ["La", "2a", 0.4616, 0, 0.9712], ["La", "2a", 0.6015, 0, 0.508], ["La", "4b", 0.2023, 0.2023, 0.0076], ["La", "4b", 0.3981, 0.2065, 0.5015], ["Fe", "2a", 0.794, 0, 0.2686], ["Fe", "2a", 0.799, 0, 0.9167], ["O", "2a", 0.1337, 0, 0.1265], ["O", "2a", 0.466, 0, 0.6257], ["S", "2a", 0.2701, 0, 0.7287], ["S", "2a", 0.329, 0, 0.2287], ["S", "2a", 0.6667, 0, 0.9134], ["S", "2a", 0.9238, 0, 0.3778], ["S", "4b", 0.0322, 0.298, 0.2272], ["S", "4b", 0.0666, 0.2015, 0.7233], ["S", "4b", 0.2332, 0.3055, 0.3955], ["S", "4b", 0.3675, 0.3001, 0.896]], "relaxed_in": "r²SCAN", "starting_structure": "a guess, made by putting other elements into another crystal's structure, and relaxing or resizing it with learned potentials"}, "values": {"is_altermagnet": false, "largest_spin_moment_within_a_sphere_μB": 3.29}, "ground_state": {"method": "r²SCAN", "program": "dft", "energy_above_hull_meV_per_atom": 26, "magnetic_order": "antiferromagnetic"}, "notes_on_the_results": {"notes": ["In the calculated order, spins are parallel out to 2.47 Å, and opposed in all of the Fe1–Fe2 pairs at 4.55 Å. An element's sites are numbered as they come in the structure. The real crystal's pattern can be another.", "It isn't an altermagnet, since a translation takes one spin's atoms to the other's, which makes the two spins' bands the same at every k-point. None of the orders that were searched is one.", "The remaining notes are on the crystal's structure and ground state.", "The crystal's relaxation began in space group P3m1 with 24 atoms in the primitive cell, and didn't keep that symmetry.", "Without a U, the gap in r²SCAN of a compound with moments on an open d shell can be several times too narrow."]}}